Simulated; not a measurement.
{"reaction": "Ti(CH3)Cl3 + CH3CH(CH3)OH → Ti(CH3CH(CH3)O)Cl3 + CH4", "what": "Protolysis in the gas: the CH3CH(CH3)O of CH3CH(CH3)OH takes the place of CH3 on Ti, and that leaves with its H.", "abbreviations": {"CH3CH(CH3)O": "isopropoxide"}, "about": "One reaction of two uncharged molecules in the gas. The first is a precursor for atomic layer or chemical vapour deposition, a fragment of one or the product of its earlier exchanges, and the other a co-reactant, etchant, by-product or radical that it may meet. Such reactions run where doses overlap, and are only analogues of those on a surface. The reaction was listed by rule, so the same pair may react faster in another way, and its molecules may never have been made. Each is taken as a monomer, though some, such as BH3 and many of Al's, dimerise. Formulas show which atoms are joined, and no multiple bonds.", "method": {"program": "PySCF 2.15.1, in Gaussian basis sets with density fitting. Elements beyond Kr have scalar-relativistic core potentials, and lighter ones no relativity.", "search": "The learned potential OrbMol-v2 searched each molecule's shapes, conformers and spins. It sought the path from random guesses with the bonds half made, and by drawing the free molecules together, and followed each saddle down on both sides. Isomers of one complex are taken to interconvert freely.", "structures": "The lowest few forms of each molecule and the lowest path's saddles were relaxed in ωB97X-D3(BJ), in def2-TZVP with def2-SVP on C and H. So were that path's intermediates, and the reactants' complex and the deepest one where the potential binds them by over 34 kJ/mol, in one whole spin. That functional also gave the harmonic vibrations (by finite differences), the dipoles, the Mayer bond orders and the Hirshfeld charges, whose free atoms are spherical, spin-restricted Hartree–Fock ones.", "energies": "Single points on those structures in def2-TZVPD, with no counterpoise correction. ωB97M-V is the main method, and each molecule has the spin that is lowest in it. Open shells are unrestricted, and so is a singlet saddle, pair's complex or molecule with a partly filled d shell, where ωB97X-D3(BJ) finds that lower. Those states were tested for stability only in that functional, from which the others start. The d⁰ molecules of Cr, Ru and Os were tested too, unless a doubt says otherwise, but are taken as open shells only where all four functionals prefer that by 8 kJ/mol or more, since exact exchange favours it. Other singlet molecules are restricted and untested. r²SCAN has no exact exchange, and usually puts barriers too low. Spin–orbit coupling is left out, but for the levels of free O, OH and halogen atoms, which are from separate first-order PBE0 runs in our DFT code.", "CCSD(T)": "On restricted Hartree–Fock orbitals with a frozen core, in def2-TZVPP, plus MP2's change on going to def2-QZVPP. It isn't extrapolated to a complete basis. Transition metals' outer s and p shells, and the d shells of Ga to Br and In to I, are correlated in these valence bases with no counterpoise correction, which overbinds their saddles and complexes (by up to 26 kJ/mol, or 39%, in a few tests in MP2).", "thermal_terms": "Ideal gases at 1 bar, of rigid rotors with unscaled harmonic vibrations, each in one conformer. The entropy of modes under about 100 cm⁻¹ is damped by Grimme's formula. All the methods share these terms.", "rates": "Transition-state theory from the free reactants over each saddle, with Eckart's tunnelling. That is in series with their meeting, as hard spheres 5 Å across, and with the products' parting, by detailed balance with such a meeting (or for a single product, with its falling apart at kT/h). They're forward rates, in the limit of high pressure, with any complex in a steady state. An error of 10 kJ/mol changes one eightfold at 300 °C. The shared entropies' error can be tenfold too, and isn't in the spread."}, "known_errors": ["Against measurements on small molecules, ωB97M-V missed three of our five marks. Its reaction enthalpies are off by 7 kJ/mol on average (8%) in 27 cases with no transition metal, which passed, and by 20 (24%) in 14 with one, which missed. Its 16 rates of abstraction are off threefold on average, which passed. Its 12 other rates are off twentyfold, and their changes between like cases by 106%, which missed. The worst are its only two of transition metals: Ti(NMe2)4 with NH3 is ten million times too slow, for no known reason, and Fe(CO)4 with H2, which changes spin, 20,000 times too fast. Its 20 activation energies are off by 7 kJ/mol (42%), which missed. In that order CCSD(T), which lacks that Ti case, is off by 6%, 16%, elevenfold, eightfold and 21%. Four more cases have no calculated rate. Nearly all the rates are of silanes and germanes, and none is of Mo, W, Ru, Rh or Ir, nor of an exchange between centres, a silylation, an addition to an oxo or a transfer of O.", "In 47 random cases with a rate, most of them small, a separate search from other random starts gave one over ten times higher in 1 (2%), by 300,000 times, and over ten times lower in 2.", "DFT refines only the potential's lowest saddle for a stage, unless that fails. "], "molecules": {"Ti(CH3)Cl3": {"spin": "singlet", "reacting_bonds": ["Ti–C 2.01 Å, order 1.20"], "dipole_D": 1.74, "symmetry_number": 3}, "CH3CH(CH3)OH": {"spin": "singlet", "reacting_bonds": ["H–O 0.96 Å, order 0.98"], "dipole_D": 1.7, "symmetry_number": 1}, "Ti(CH3CH(CH3)O)Cl3": {"spin": "singlet", "reacting_bonds": ["Ti–O 1.71 Å, order 1.20"], "dipole_D": 4.3, "symmetry_number": 1}, "CH4": {"spin": "singlet", "reacting_bonds": ["H–C 1.10 Å, order 1.00"], "dipole_D": 0.0, "symmetry_number": 12}}, "reaction_enthalpy_at_298_K_kJ_mol": {"ωB97M-V": -176.8, "PW6B95-D3(BJ)": -184.6, "PBE0-D3(BJ)": -180.4, "r²SCAN-D4": -191.6, "CCSD(T)": -185.0, "range": "14.8 kJ/mol, 8% of their mean size", "signs": "agree"}, "of_which_zero_point_kJ_mol": 0.8, "reaction_entropy_at_298_K_J_mol_K": -30.2, "ωB97M-V_reaction_free_energy_at_1_bar_kJ_mol": {"100 °C": -164.6, "200 °C": -160.0, "300 °C": -155.0, "400 °C": -149.8}, "paths": [{"whole_spin": "singlet", "tries": 176, "path": "The lowest found. A lower one may exist.", "stages": [{"saddle_between": "the reactants' complex and the products' complex, by descents on the potential, whose saddle is like this one", "imaginary_mode_cm-1": "1371i", "enthalpy_over_the_free_reactants_at_298_K_kJ_mol": {"ωB97M-V": 34.5, "PW6B95-D3(BJ)": 28.5, "PBE0-D3(BJ)": 18.6, "r²SCAN-D4": 8.0, "CCSD(T)": 26.4, "range": "26.5 kJ/mol, 114% of their mean size", "signs": "agree"}, "of_which_zero_point_kJ_mol": -2.8, "entropy_at_298_K_J_mol_K": -186.5, "parting": ["Ti–C 2.29 Å, order 0.75", "H–O 1.19 Å, order 0.43"], "forming": ["Ti–O 1.96 Å, order 0.61", "H–C 1.41 Å, order 0.39"], "other_bonds_between_the_two": ["Ti–H 1.93 Å, order 0.16"], "charge_on_the_first_reactants_atoms_e": -0.09, "structure_Å": "Ti 0.00 0.00 0.00; C -0.78 -1.25 -1.75; H -1.13 -2.04 -1.07; H -0.28 -1.76 -2.59; H -1.65 -0.69 -2.14; Cl -2.14 0.20 0.53; Cl 0.79 -1.38 1.47; Cl 0.52 2.10 0.48; C 1.04 1.58 -3.13; H 1.52 2.36 -3.74; H 0.63 0.82 -3.82; H 0.21 2.05 -2.58; C 2.06 0.97 -2.18; H 2.43 1.74 -1.49; C 3.22 0.30 -2.89; H 3.91 -0.16 -2.17; H 3.78 1.05 -3.48; H 2.86 -0.48 -3.58; O 1.42 -0.02 -1.35; H 0.48 -0.62 -1.77"}], "lowest_complexes_found": [{"what": "the reactants' complex", "enthalpy_over_the_free_reactants_at_298_K_kJ_mol": {"ωB97M-V": -52.3, "PW6B95-D3(BJ)": -50.3, "PBE0-D3(BJ)": -48.6, "r²SCAN-D4": -49.1, "range": "3.7 kJ/mol, 7% of their mean size", "signs": "agree"}, "entropy_at_298_K_J_mol_K": -168.7, "parting": ["Ti–C 2.04 Å, order 1.18", "H–O 0.97 Å, order 0.93"], "forming": ["Ti–O 2.18 Å, order 0.30", "H–C 3.51 Å, order 0.00"], "charge_on_the_first_reactants_atoms_e": -0.24}]}], "rates": {"°C": [100, 200, 300, 400], "log10_rate_constant_cm3_per_molecule_and_s": {"ωB97M-V": [-20.5, -19.7, -19.0, -18.5], "PW6B95-D3(BJ)": [-19.7, -19.0, -18.5, -18.1], "PBE0-D3(BJ)": [-18.4, -17.9, -17.6, -17.3], "r²SCAN-D4": [-17.0, -16.8, -16.7, -16.5], "CCSD(T)": [-19.4, -18.8, -18.3, -17.9], "range": [3.5, 2.9, 2.3, 2.0]}, "ωB97M-V_log10_chance_per_collision": [-11.1, -10.2, -9.6, -9.2], "ωB97M-V_limited_at_300_°C_by": "a saddle", "ωB97M-V_tunnelling_factor_at_the_highest_saddle": [3.6, 2.1, 1.7, 1.4]}, "run_times": ["search over shapes, conformers and spins, with the learned potential OrbMol-v2, 4 runs (5 to 15 atoms): 9 to 64 s each on 4 vCPUs (AMD EPYC, Intel Xeon).", "ωB97X-D3(BJ) relaxations and vibrations, and single points in four functionals, in PySCF, 2 runs (8 to 15 atoms): 237 to 1,521 s each on 8 vCPUs (AMD EPYC).", "ωB97X-D3(BJ) relaxations and vibrations, and single points in four functionals, in PySCF, 2 runs (5 to 12 atoms): 15 to 201 s each on 4 vCPUs (AMD EPYC).", "search for a reaction's path, with the learned potential OrbMol-v2, 2 runs (20 atoms): 603 to 619 s each on 16 vCPUs (AMD EPYC).", "ωB97X-D3(BJ) saddle search and vibrations, and single points in four functionals, in PySCF (20 atoms): 1,000 s on 16 vCPUs (AMD EPYC).", "ωB97X-D3(BJ) relaxation of a complex, its vibrations, and single points in four functionals, in PySCF (20 atoms): 1,406 s on 16 vCPUs (AMD EPYC).", "CCSD(T) in a triple-zeta basis, and MP2 in that and a quadruple-zeta one, in PySCF, 2 runs (15 to 20 atoms): 5,158 to 6,181 s each on 32 vCPUs (AMD EPYC).", "CCSD(T) in a triple-zeta basis, and MP2 in that and a quadruple-zeta one, in PySCF, 2 runs (8 to 12 atoms): 253 to 796 s each on 8 vCPUs (AMD EPYC, Intel Xeon).", "CCSD(T) in a triple-zeta basis, and MP2 in that and a quadruple-zeta one, in PySCF (5 atoms): 7 s on 4 vCPUs (AMD EPYC)."]}